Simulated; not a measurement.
{"subject": "Diffusion of Ag along the coincidence interface of Ir(111) with O-terminated α-quartz SiO2(0001)", "series": ["Solutes and the host's own atoms diffusing along the coincidence interface of Ir(111) with O-terminated α-quartz SiO2(0001), in which the moving element changes", "Diffusion of Ag along interfaces of Ir (fcc), in which the liner or cap changes"], "method": "Plane-wave PAW r²SCAN, at a cutoff of 570 eV, with no spin–orbit coupling, zero-point energy, tunnelling or entropy. The periodic cell has 146 sites and one defect, 9.8 Å from its images. Its size is fixed, as are the atoms at its second interface, 12.7 Å away through the Ir and 11.2 Å on the other side. The perfect crystal's cell has 108 sites, and meshes that are about as dense. A learned potential proposed the defect's forms and the hops between them, some of several atoms at once, from 4.5 Å into the Ir, where heights are negative, to 1.0 Å beyond the interface. The guest wasn't tried on the sites of the SiO2 or inside that, where it may lie lower. An optimiser of ours then relaxed on r²SCAN's forces the forms that might be lowest, and the forms and saddles of the lowest routes, aiming at 0.03 eV/Å, on 6 k-points and with a Gaussian smearing of 0.25 eV. Those runs had no spin. It passed by those of the host's hops that the potential, corrected by the case's DFT results, put about 0.3 eV or more under their route's top. For some lesser hop it found only a path that stays under the route's top, and no saddle. Hops in which atoms pass from site to site in a ring round the cell were left out. Each relaxed hop was traced from end to end, in steps that move no atom by more than about 1 Å, so a short one may have no points but its ends and its top. No frequencies were calculated. Each energy is a single point on 31 k-points, with a search for lower electronic states, extrapolated from a smearing of 0.15 eV. There the program solves a few k-points and interpolates to the rest, and the search's trials take a coarser mesh. The other methods are such single points on r²SCAN's deciding structures, on 31 k-points, scaled to their own volume of Ir: PBEsol (510 eV, lengths × 0.9959) and RPBE (510 eV, lengths × 1.011). Lengths, charges and moments are r²SCAN's. A route is a chain of hops that carries Ag on without end, at least partly along the named direction, and its migration barrier is its highest point over that defect's lowest form. A guest and its vacancy or extra atom travel together, within about half the cell's width, so routes on which they part are left out. Each activation energy counts from the lowest state in its own cell, so where the interface binds the mover it can have a higher one than the crystal and still carry more. An activation energy adds the cost of forming that defect from the lowest state of Ag in the same cell, with the host's atoms taken from or given to the perfect crystal.", "known_errors": "In random cases without a gap, a second search, twice as hard and on another potential, changed the easiest direction's value by 0.03 eV on average (2% of the mean value), and by over 0.1 eV in 4 of 32, and the other direction's by 0.02 eV on average (1% of the mean value), and by over 0.1 eV in 3 of 32. In tests, mostly of metals' grain boundaries, a new search in a cell of about twice the area changed the easiest direction's value by 0.15 eV on average (8% of the mean value), and by over 0.1 eV in 7 of 12, and the other direction's by 0.13 eV on average (6% of the mean value), and by over 0.1 eV in 3 of 11. One ordered boundary or interface at 0 K isn't a real one, which is more disordered and has many routes.", "lab_check": "This sort missed its lab check, of activation energies along wires' interfaces. Differences between liners or caps were off by 0.39 eV, or 128% of their measured size. Real liners and caps are often amorphous, and ours are crystals.", "clean_interface": {"method": "r²SCAN", "surface_cells_of_wire_and_partner": [13, 4], "angle_between_their_shortest_lattice_vectors_deg": 13.9, "wire_strain_percent": 0, "partner_principal_strains_percent": [-0.4, -0.4], "wire_thickness_A": 12.7, "partner_thickness_A": 11.1, "wire_atoms_in_a_full_layer": 13, "wire_atoms_added_at_the_interface": 0, "wires_outer_layers": [{"atoms": 13, "spacing_from_the_partners_first_layer_A": 1.86}], "pairs_across_the_interface": {"Ir-O": {"shortest_A": 1.94, "within_2.48_A": {"pairs_per_nm2": 14.4, "mean_A": 2.1}}, "Ir-Si": {"shortest_A": 3.01, "within_3.02_A": {"pairs_per_nm2": 1.2, "mean_A": 3.01}}}, "work_of_parting_one_layer_within_the_wire_J_m2": 5.17, "partner": "Every layer of it has distorted, by 0.25 to 0.74 Å.", "found_by": "learned potentials' searches over translations and the number of the wire's atoms, with the lowest forms relaxed in r²SCAN. The orientation and termination were chosen, and the interface was kept sharp."}, "in_the_perfect_crystal": [{"defect": "Ag on a site", "searched": {"PET-MAD": {"starts": 5, "forms": 1}, "r²SCAN": {"forms": 1}}, "forms": [{"form": "A", "Ag": {"neighbours_A": {"Ir": [2.76, 2.76, 2.76, 2.76, 2.76, 2.76, 2.76, 2.76, 2.76, 2.76, 2.76, 2.76]}, "next_atom_beyond_those_A": 3.83, "Voronoi_volume_A3": 14.8, "from_the_nearest_Ir_site_A": 0.0, "Bader_charge_e": 0.2}, "over_the_lowest_form_eV": {"r²SCAN": 0.0}}], "lowest_form_over_the_lowest_state_of_Ag_here_eV": {"r²SCAN": 0.0, "PBEsol": 0.0, "RPBE": 0.0}}, {"defect": "Ag in place of Ir, with one Ir vacancy", "searched": {"PET-MAD": {"starts": 20, "forms": 4, "paths": 9}, "r²SCAN": {"forms": 3, "paths": 2, "further_tops_looked_at": 1}}, "forms": [{"form": "A", "Ag": {"neighbours_A": {"Ir": [2.71, 2.71, 2.71, 2.71, 2.75, 2.75, 2.81, 2.81, 2.81, 2.81, 2.88]}, "next_atom_beyond_those_A": 3.7, "Voronoi_volume_A3": 16.3, "from_the_nearest_Ir_site_A": 0.14, "Bader_charge_e": 0.2}, "emptiest_Ir_site_before_it_was_emptied": {"neighbours_A": {"Ir": [2.72, 2.72, 2.72, 2.72, 2.72, 2.72, 2.72, 2.72, 2.72, 2.72, 2.72, 2.72]}, "next_atom_beyond_those_A": 3.84, "Voronoi_volume_A3": 14.2}, "nearest_atom_to_that_site_now_A": 2.57, "Ag_to_that_A": 2.57, "over_the_lowest_form_eV": {"r²SCAN": 0.0}}, {"form": "B", "Ag": {"neighbours_A": {"Ir": [2.75, 2.75, 2.75, 2.76, 2.76, 2.76, 2.76, 2.77, 2.77, 2.77, 2.77, 2.77]}, "next_atom_beyond_those_A": 3.82, "Voronoi_volume_A3": 14.9, "from_the_nearest_Ir_site_A": 0.01, "Bader_charge_e": 0.2}, "emptiest_Ir_site_before_it_was_emptied": {"neighbours_A": {"Ir": [2.72, 2.72, 2.72, 2.72, 2.72, 2.72, 2.72, 2.72, 2.72, 2.72, 2.72, 2.72]}, "next_atom_beyond_those_A": 3.84, "Voronoi_volume_A3": 14.2}, "nearest_atom_to_that_site_now_A": 2.64, "Ag_to_that_A": 4.7, "over_the_lowest_form_eV": {"r²SCAN": 0.16}}], "lowest_form_over_the_lowest_state_of_Ag_here_eV": {"r²SCAN": 1.46, "PBEsol": 1.69, "RPBE": 1.36}, "main_hops": [{"hop": 1, "between_forms": ["A", "A"], "atoms_that_move_A": [["Ag", 2.43]], "Ag_at_the_top": {"neighbours_A": {"Ir": [2.52, 2.52, 2.52, 2.52, 3.0, 3.0, 3.0, 3.0]}, "next_atom_beyond_those_A": 3.57, "Voronoi_volume_A3": 18.4, "Bader_charge_e": 0.22}, "top_over_its_two_ends_eV": {"r²SCAN": [1.09, 1.09]}, "top_over_the_lowest_form_eV": {"r²SCAN": 1.09}}, {"hop": 2, "between_forms": ["A", "B"], "atoms_that_move_A": [["Ir", 2.6]], "Ir_at_the_top": {"neighbours_A": {"Ir": [2.47, 2.49, 2.49, 2.5, 2.87, 2.93, 2.94, 2.94]}, "next_atom_beyond_those_A": 3.47, "Voronoi_volume_A3": 17.7, "Bader_charge_e": 0.08}, "top_over_its_two_ends_eV": {"r²SCAN": [2.58, 2.42]}, "top_over_the_lowest_form_eV": {"r²SCAN": 2.58}}], "lowest_route_in_any_direction": {"hops_in_a_repeat": 7, "repeat_A": 2.72, "highest_hop": 2, "migration_barrier_eV": {"r²SCAN": 2.58, "PBEsol": 2.72, "RPBE": 2.42}}}, {"defect": "Ag as an interstitial, or on a site beside an interstitial Ir atom", "not_calculated": "The learned potential put this defect's forms, and any routes that it found, over 1 eV above another's."}], "at_the_interface": [{"defect": "Ag on a site", "searched": {"PET-MAD": {"starts": 42, "forms": 26}, "r²SCAN": {"forms": 5}}, "forms": [{"form": "A", "Ag": {"height_A": -0.52, "neighbours_A": {"Ir": [2.76, 2.77, 2.79, 2.79, 2.8, 2.85, 2.98, 2.99, 3.05], "O": [2.8, 2.93, 3.13, 3.17, 3.21], "Si": [3.19]}, "next_atom_beyond_those_A": 3.78, "Voronoi_volume_A3": 17.2, "from_the_nearest_Ir_site_A": 0.47, "Bader_charge_e": 0.33}, "over_the_lowest_form_eV": {"r²SCAN": 0.0}}, {"form": "B", "Ag": {"height_A": -0.52, "neighbours_A": {"Ir": [2.74, 2.76, 2.77, 2.77, 2.8, 2.85, 2.96, 3.02, 3.06], "O": [2.85, 2.89, 3.17, 3.17, 3.18], "Si": [3.18]}, "next_atom_beyond_those_A": 3.79, "Voronoi_volume_A3": 17.1, "from_the_nearest_Ir_site_A": 0.45, "Bader_charge_e": 0.32}, "over_the_lowest_form_eV": {"r²SCAN": 0.1}}], "lowest_form_over_the_lowest_state_of_Ag_here_eV": {"r²SCAN": 0.0, "PBEsol": 0.0, "RPBE": 0.1}}, {"defect": "Ag in place of Ir, with one Ir vacancy", "searched": {"PET-MAD": {"starts": 292, "forms": 278, "paths": 298}, "r²SCAN": {"forms": 28, "paths": 13, "further_tops_looked_at": 13}}, "forms": [{"form": "A", "Ag": {"height_A": -0.65, "neighbours_A": {"Ir": [2.74, 2.75, 2.82, 2.85, 2.87, 2.9, 2.9, 2.99], "O": [2.81, 3.04, 3.21, 3.21, 3.24], "Si": [3.28]}, "next_atom_beyond_those_A": 3.43, "Voronoi_volume_A3": 18.5, "from_the_nearest_Ir_site_A": 0.35, "Bader_charge_e": 0.32}, "emptiest_Ir_site_before_it_was_emptied": {"height_A": -1.0, "neighbours_A": {"O": [2.06]}, "next_atom_beyond_those_A": 2.62, "Voronoi_volume_A3": 13.9}, "nearest_atom_to_that_site_now_A": 2.05, "Ag_to_that_A": 2.64, "over_the_lowest_form_eV": {"r²SCAN": 0.0}}, {"form": "B", "Ag": {"height_A": -0.6, "neighbours_A": {"O": [2.61, 2.77, 2.87, 3.01], "Ir": [2.73, 2.77, 2.81, 2.81, 2.88, 2.92, 3.0, 3.0], "Si": [3.14]}, "next_atom_beyond_those_A": 3.49, "Voronoi_volume_A3": 17.5, "from_the_nearest_Ir_site_A": 0.47, "Bader_charge_e": 0.42}, "emptiest_Ir_site_before_it_was_emptied": {"height_A": -0.98, "neighbours_A": {"O": [2.3, 2.79], "Ir": [2.63, 2.64, 2.66, 2.68, 2.72, 2.72, 2.72, 2.74, 2.76]}, "next_atom_beyond_those_A": 3.38, "Voronoi_volume_A3": 14.3}, "nearest_atom_to_that_site_now_A": 2.49, "Ag_to_that_A": 2.53, "host_atoms_well_off_their_sites": 4, "over_the_lowest_form_eV": {"r²SCAN": 0.07}}, {"form": "C", "Ag": {"height_A": -0.64, "neighbours_A": {"O": [2.19]}, "next_atom_beyond_those_A": 2.72, "Voronoi_volume_A3": 16.4, "from_the_nearest_Ir_site_A": 0.34, "Bader_charge_e": 0.4}, "emptiest_Ir_site_before_it_was_emptied": {"height_A": -1.0, "neighbours_A": {"O": [2.06]}, "next_atom_beyond_those_A": 2.62, "Voronoi_volume_A3": 13.9}, "nearest_atom_to_that_site_now_A": 2.04, "Ag_to_that_A": 2.87, "over_the_lowest_form_eV": {"r²SCAN": 0.73}}, {"form": "D", "Ag": {"height_A": -0.79, "neighbours_A": {"O": [2.3, 2.7], "Ir": [2.69, 2.76, 2.76, 2.77, 2.82, 2.83, 2.87, 2.88], "Si": [2.81]}, "next_atom_beyond_those_A": 3.3, "Voronoi_volume_A3": 16.2, "from_the_nearest_Ir_site_A": 0.24, "Bader_charge_e": 0.34}, "emptiest_Ir_site_before_it_was_emptied": {"height_A": -0.95, "neighbours_A": {"O": [2.15]}, "next_atom_beyond_those_A": 2.64, "Voronoi_volume_A3": 14.3}, "nearest_atom_to_that_site_now_A": 2.21, "Ag_to_that_A": 2.74, "over_the_lowest_form_eV": {"r²SCAN": 1.24}}, {"form": "E", "Ag": {"height_A": -0.72, "neighbours_A": {"O": [2.48, 2.57, 3.22, 3.28], "Ir": [2.64, 2.74, 2.79, 2.8, 2.82, 2.89, 2.94, 2.96], "Si": [2.85]}, "next_atom_beyond_those_A": 3.83, "Voronoi_volume_A3": 17.0, "from_the_nearest_Ir_site_A": 0.37, "Bader_charge_e": 0.36}, "emptiest_Ir_site_before_it_was_emptied": {"height_A": -0.67, "neighbours_A": {"O": [2.12, 2.17]}, "next_atom_beyond_those_A": 2.66, "Voronoi_volume_A3": 13.6}, "nearest_atom_to_that_site_now_A": 2.22, "Ag_to_that_A": 2.6, "over_the_lowest_form_eV": {"r²SCAN": 1.52}}], "lowest_form_over_the_lowest_state_of_Ag_here_eV": {"r²SCAN": 0.07, "PBEsol": 0.13, "RPBE": 0.0}, "main_hops": [{"hop": 1, "between_forms": ["C", "D"], "atoms_that_move_A": [["Ag", 2.82], ["O", 0.95]], "Ag_at_the_top": {"height_A": -0.98, "neighbours_A": {"O": [2.25, 2.37], "Ir": [2.51, 2.55, 2.6, 2.78, 2.86], "Si": [2.81]}, "next_atom_beyond_those_A": 3.39, "Voronoi_volume_A3": 17.5, "Bader_charge_e": 0.4}, "top_over_its_two_ends_eV": {"r²SCAN": [1.86, 1.35]}, "top_over_the_lowest_form_eV": {"r²SCAN": 2.59}}, {"hop": 2, "between_forms": ["one that isn't listed", "one that isn't listed"], "atoms_that_move_A": [["Ir", 2.8], ["O", 0.94], ["O", 0.92]], "Ir_at_the_top": {"height_A": -0.92, "neighbours_A": {"O": [2.2], "Ir": [2.53, 2.61, 2.66], "Ag": [2.66]}, "next_atom_beyond_those_A": 2.99, "Voronoi_volume_A3": 18.1, "Bader_charge_e": 0.25}, "top_over_the_lowest_form_eV": {"r²SCAN": 2.86}}, {"hop": 3, "between_forms": ["one that isn't listed", "A"], "atoms_that_move_A": [["Ir", 2.87]], "Ir_at_the_top": {"height_A": -1.07, "neighbours_A": {"O": [1.93]}, "next_atom_beyond_those_A": 2.4, "Voronoi_volume_A3": 16.4, "Bader_charge_e": 0.34}, "top_over_the_lowest_form_eV": {"r²SCAN": 2.88}}, {"hop": 4, "between_forms": ["one that isn't listed", "one that isn't listed"], "atoms_that_move_A": [["Ir", 2.74]], "Ir_at_the_top": {"height_A": -0.91, "neighbours_A": {"O": [1.95]}, "next_atom_beyond_those_A": 2.41, "Voronoi_volume_A3": 17.7, "Bader_charge_e": 0.36}, "top_over_the_lowest_form_eV": {"r²SCAN": 2.91}}, {"hop": 5, "between_forms": ["D", "E"], "atoms_that_move_A": [["Ir", 2.69]], "Ir_at_the_top": {"height_A": -1.02, "neighbours_A": {"O": [1.96]}, "next_atom_beyond_those_A": 2.5, "Voronoi_volume_A3": 16.4, "Bader_charge_e": 0.35}, "top_over_its_two_ends_eV": {"r²SCAN": [1.71, 1.43]}, "top_over_the_lowest_form_eV": {"r²SCAN": 2.95}}], "lowest_route_along_[-101]": {"hops_in_a_repeat": 21, "repeat_A": {"[-101]": 6.8, "[1-21]": 7.06}, "highest_hop": 5, "migration_barrier_eV": {"r²SCAN": 2.95, "PBEsol": 3.13, "RPBE": 2.75}}, "lowest_route_along_[1-21]": {"hops_in_a_repeat": 21, "repeat_A": {"[-101]": 6.8, "[1-21]": 7.06}, "highest_hop": 5, "migration_barrier_eV": {"r²SCAN": 2.95, "PBEsol": 3.13, "RPBE": 2.75}}}, {"defect": "Ag as an interstitial, or on a site beside an interstitial Ir atom", "searched": {"PET-MAD": {"starts": 310, "forms": 95, "paths": 78}, "r²SCAN": {"forms": 5, "paths": 4, "further_tops_looked_at": 5}}, "forms": [{"form": "A", "Ag": {"height_A": 1.41, "neighbours_A": {"O": [2.09, 2.17]}, "next_atom_beyond_those_A": 2.44, "Voronoi_volume_A3": 15.0, "from_the_nearest_Ir_site_A": 2.57, "Bader_charge_e": 0.75}, "host_atoms_well_off_their_sites": 5, "over_the_lowest_form_eV": {"r²SCAN": 0.0}}, {"form": "B", "Ag": {"height_A": 1.13, "neighbours_A": {"O": [2.15, 2.31, 2.38, 2.5, 2.78], "Ir": [2.55, 2.77, 2.79], "Si": [2.76]}, "next_atom_beyond_those_A": 2.82, "Voronoi_volume_A3": 14.0, "from_the_nearest_Ir_site_A": 2.43, "Bader_charge_e": 0.59}, "over_the_lowest_form_eV": {"r²SCAN": 0.91}}], "lowest_form_over_the_lowest_state_of_Ag_here_eV": {"r²SCAN": 0.61, "PBEsol": 0.82, "RPBE": 0.97}, "main_hops": [{"hop": 1, "between_forms": ["one that isn't listed", "one that isn't listed"], "atoms_that_move_A": [["Ag", 4.04], ["O", 1.08], ["O", 0.95]], "Ag_at_the_top": {"height_A": 1.01, "neighbours_A": {"O": [2.21, 2.23, 2.64, 2.65], "Ir": [2.44, 2.68], "Si": [2.65, 2.74]}, "next_atom_beyond_those_A": 2.84, "Voronoi_volume_A3": 13.6, "Bader_charge_e": 0.55}, "top_over_the_lowest_form_eV": {"r²SCAN": 1.08}}, {"hop": 2, "between_forms": ["A", "B"], "atoms_that_move_A": [["Ag", 3.51], ["O", 0.92], ["O", 0.87], ["O", 0.85], ["O", 0.85]], "Ag_at_the_top": {"height_A": 1.57, "neighbours_A": {"O": [2.2, 2.23]}, "next_atom_beyond_those_A": 2.46, "Voronoi_volume_A3": 16.4, "Bader_charge_e": 0.66}, "top_over_its_two_ends_eV": {"r²SCAN": [1.18, 0.26]}, "top_over_the_lowest_form_eV": {"r²SCAN": 1.18}}], "lowest_route_along_[-101]": {"hops_in_a_repeat": 4, "repeat_A": {"[-101]": 6.8, "[1-21]": 7.06}, "highest_hop": 2, "migration_barrier_eV": {"r²SCAN": 1.18, "PBEsol": 1.2, "RPBE": 1.21}}, "lowest_route_along_[1-21]": {"hops_in_a_repeat": 4, "repeat_A": {"[-101]": 6.8, "[1-21]": 7.06}, "highest_hop": 2, "migration_barrier_eV": {"r²SCAN": 1.18, "PBEsol": 1.2, "RPBE": 1.21}}}], "result": {"in the perfect crystal": {"carried_in_r²SCAN_by": "Ag in place of Ir, with one Ir vacancy", "activation_energy_eV": {"r²SCAN": 4.04, "PBEsol": 4.41, "RPBE": 3.78}}, "along [-101]": {"carried_in_r²SCAN_by": "Ag as an interstitial, or on a site beside an interstitial Ir atom", "activation_energy_eV": {"r²SCAN": 1.79, "PBEsol": 2.02, "RPBE": 2.19}}, "along [1-21]": {"carried_in_r²SCAN_by": "Ag as an interstitial, or on a site beside an interstitial Ir atom", "activation_energy_eV": {"r²SCAN": 1.79, "PBEsol": 2.02, "RPBE": 2.19}}, "segregation_energy_eV_negative_if_bound": {"r²SCAN": -1.73, "PBEsol": -1.64, "RPBE": -1.72}, "easiest_top_over_the_lowest_state_in_the_perfect_crystal_eV": {"r²SCAN": 0.06, "PBEsol": 0.38, "RPBE": 0.46}, "easiest_direction_less_the_perfect_crystal_eV": {"r²SCAN": -2.25, "PBEsol": -2.39, "RPBE": -1.59}, "agreement": "The methods agree on the sign. In r²SCAN, PBEsol and RPBE the activation energy is lower along the interface. They span 0.80 eV, or 33% of the largest.", "with_the_segregation_energy_counted": {"about": "That difference plus the segregation energy is the change in the activation energy of the flux of Ag, while it's dilute and in equilibrium with the perfect crystal. A strongly bound one soon fills its sites, and then gains less.", "easiest_direction_less_the_perfect_crystal_eV": {"r²SCAN": -3.98, "PBEsol": -4.03, "RPBE": -3.32}, "agreement": "The methods agree on the sign. In r²SCAN, PBEsol and RPBE that flux has a lower activation energy along the interface. They span 0.71 eV, or 18% of the largest."}, "log10_rates": {"about": "The common logarithm of (kT/h) exp(−E/kT), per second, with that activation energy as E. The prefactor is assumed, and entropies and correlation are left out, so it may be off by a few powers of ten.", "at_100_C": {"easiest direction": {"r²SCAN": -11.3, "PBEsol": -14.4, "RPBE": -16.7, "spread": 5.4}, "perfect crystal": {"r²SCAN": -41.7, "PBEsol": -46.7, "RPBE": -38.2, "spread": 8.5}}, "at_400_C": {"easiest direction": {"r²SCAN": -0.3, "PBEsol": -2.0, "RPBE": -3.2, "spread": 2.9}, "perfect crystal": {"r²SCAN": -17.1, "PBEsol": -19.9, "RPBE": -15.2, "spread": 4.7}}}}, "structures": {"of": "Ag as an interstitial, or on a site beside an interstitial Ir atom, at the interface, relaxed in r²SCAN", "cell_A": [[9.5154, 2.3545, 0.0], [-6.7967, 7.0634, 0.0], [0.8996, 0.0481, 23.8872]], "interface_at_z_A": 11.94, "symbols": "Si Si Si Si O O O O O O O O Ir Ir Ir Ir Ir Ir Ir Ir Ir Ir Ir Ir Ir O O O O O O O O Si Si Si Si O O O O O O O O Si Si Si Si O O O O O O O O Si Si Si Si O O O O O O O O Si Si Si Si O O O O O O O O Ir Ir Ir Ir Ir Ir Ir Ir Ir Ir Ir Ir Ir Ir Ir Ir Ir Ir Ir Ir Ir Ir Ir Ir Ir Ir Ir Ir Ir Ir Ir Ir Ir Ir Ir Ir Ir Ir Ir Ir Ir Ir Ir Ir Ir Ir Ir Ir Ir Ir Ir Ir Ir Ir Ir Ir Ir Ir Ir Ir Ir Ir Ir Ir Ir Ag", "lowest_form_A": [[6.92, 3.02, 21.11], [3.66, 5.94, 20.97], [1.98, 1.24, 21.06], [-1.11, 5.53, 21.12], [6.95, 1.86, 22.28], [3.87, 4.54, 21.79], [-5.1, 6.9, 21.82], [-1.07, 4.18, 21.99], [-1.36, 6.79, 22.16], [1.69, 2.42, 22.22], [2.85, 6.95, 21.95], [6.92, 4.42, 21.89], [-5.23, 6.78, 23.82], [-0.68, 2.0, 0.01], [-2.09, 4.31, 0.05], [-2.53, 6.75, 23.87], [1.99, 2.03, 0.01], [0.62, 4.4, 0.06], [-0.79, 6.67, 0.04], [4.71, 2.02, 0.02], [4.2, 4.46, 23.78], [2.86, 6.81, 23.87], [7.37, 2.01, 0.01], [6.94, 4.45, 23.86], [4.71, 6.74, 0.04], [-2.04, 7.69, 13.01], [1.99, 5.03, 12.9], [-0.66, 0.32, 12.93], [6.85, 5.22, 13.04], [0.64, 7.3, 13.06], [3.59, 2.97, 12.95], [5.57, 7.54, 12.89], [0.12, 2.89, 13.05], [1.34, 6.11, 13.9], [4.54, 2.0, 13.85], [6.27, 6.47, 13.9], [-0.19, 1.56, 13.89], [5.86, 2.84, 14.34], [2.62, 6.73, 14.74], [1.26, 1.12, 14.52], [-2.12, 5.03, 14.58], [0.45, 5.34, 15.0], [3.78, 1.6, 15.23], [5.14, 6.05, 14.99], [8.28, 3.71, 15.11], [6.85, 3.1, 15.59], [3.72, 6.1, 15.77], [2.3, 1.3, 15.75], [-1.0, 5.17, 15.71], [6.93, 1.69, 16.4], [3.29, 4.65, 16.31], [-4.5, 6.95, 16.51], [-1.15, 3.83, 16.59], [-1.22, 6.47, 16.63], [1.83, 2.49, 16.73], [3.72, 7.12, 17.02], [6.43, 4.24, 16.67], [-0.52, 7.68, 17.42], [2.51, 3.77, 17.44], [4.09, 8.56, 17.6], [7.34, 5.31, 17.49], [-1.7, 8.27, 18.34], [1.29, 4.6, 18.1], [2.77, 9.43, 17.95], [6.27, 6.26, 18.23], [0.73, 7.15, 18.31], [3.56, 3.3, 18.58], [-4.57, 6.05, 18.95], [-1.24, 2.23, 18.57], [1.26, 5.86, 19.12], [4.42, 2.21, 19.4], [-3.6, 4.87, 19.47], [9.14, 3.38, 19.14], [5.62, 2.93, 20.19], [2.81, 5.98, 19.6], [0.96, 1.58, 19.86], [-2.24, 5.55, 20.0], [0.32, 5.66, 20.4], [3.47, 1.43, 20.46], [5.17, 6.44, 20.64], [8.23, 2.64, 20.24], [-4.82, 5.96, 2.13], [0.62, 1.23, 2.19], [-0.74, 3.58, 2.2], [-2.12, 5.93, 2.2], [3.33, 1.25, 2.13], [1.99, 3.6, 2.18], [0.62, 5.97, 2.12], [-0.75, 8.3, 2.22], [4.67, 3.61, 2.12], [3.32, 5.96, 2.15], [1.98, 8.32, 2.11], [7.42, 3.6, 2.12], [6.03, 5.94, 2.17], [-3.48, 5.16, 4.38], [-4.85, 7.5, 4.37], [0.6, 2.8, 4.4], [-0.76, 5.15, 4.38], [-2.12, 7.51, 4.4], [3.32, 2.79, 4.36], [1.96, 5.16, 4.38], [0.6, 7.51, 4.37], [6.03, 2.8, 4.38], [4.67, 5.14, 4.38], [3.31, 7.5, 4.39], [8.75, 2.8, 4.36], [-2.12, 2.8, 4.36], [-2.13, 4.36, 6.61], [-3.49, 6.72, 6.61], [1.94, 2.01, 6.61], [0.58, 4.37, 6.6], [-0.77, 6.73, 6.59], [4.66, 2.01, 6.61], [3.3, 4.36, 6.6], [1.94, 6.71, 6.6], [7.38, 2.02, 6.6], [6.02, 4.37, 6.58], [4.67, 6.72, 6.6], [-6.22, 6.72, 6.59], [-0.77, 2.01, 6.62], [-0.8, 3.57, 8.85], [-2.14, 5.95, 8.83], [3.3, 1.23, 8.83], [1.91, 3.56, 8.87], [0.57, 5.93, 8.82], [-0.78, 8.27, 8.85], [4.64, 3.56, 8.79], [3.27, 5.91, 8.8], [1.9, 8.3, 8.81], [7.37, 3.59, 8.82], [6.01, 5.94, 8.79], [-4.87, 5.95, 8.77], [0.57, 1.24, 8.82], [0.5, 2.79, 11.06], [-0.82, 5.16, 10.94], [-2.13, 7.53, 11.05], [3.31, 2.8, 11.01], [1.94, 5.14, 10.97], [0.58, 7.48, 11.06], [6.01, 2.82, 10.93], [4.64, 5.15, 10.91], [3.29, 7.5, 10.89], [8.71, 2.8, 10.95], [-2.22, 2.83, 11.04], [-3.54, 5.18, 10.93], [1.91, 0.44, 10.94], [3.72, 8.41, 13.35]], "top_of_the_easiest_route_A": [[6.92, 3.02, 21.11], [3.66, 5.94, 20.97], [1.98, 1.24, 21.06], [-1.11, 5.53, 21.12], [6.95, 1.86, 22.28], [3.87, 4.54, 21.79], [-5.1, 6.9, 21.82], [-1.07, 4.18, 21.99], [-1.36, 6.79, 22.16], [1.69, 2.42, 22.22], [2.85, 6.95, 21.95], [6.92, 4.42, 21.89], [-5.23, 6.78, 23.82], [-0.68, 2.0, 0.01], [-2.09, 4.31, 0.05], [-2.53, 6.75, 23.87], [1.99, 2.03, 0.01], [0.62, 4.4, 0.06], [-0.79, 6.67, 0.04], [4.71, 2.02, 0.02], [4.2, 4.46, 23.78], [2.86, 6.81, 23.87], [7.37, 2.01, 0.01], [6.94, 4.45, 23.86], [4.71, 6.74, 0.04], [-2.16, 7.57, 13.01], [2.08, 4.88, 12.95], [0.21, 0.37, 12.88], [6.0, 5.23, 12.81], [0.18, 6.64, 12.92], [3.42, 2.81, 12.95], [4.93, 7.64, 12.73], [-0.55, 2.86, 12.81], [1.04, 5.64, 13.88], [4.34, 1.85, 13.85], [5.6, 6.55, 13.74], [-0.2, 1.63, 13.82], [5.68, 2.69, 14.32], [1.94, 6.47, 14.98], [1.07, 1.97, 14.73], [-2.66, 4.88, 14.51], [-0.02, 4.78, 14.72], [3.61, 1.47, 15.24], [4.54, 5.98, 14.81], [8.1, 3.5, 14.8], [6.71, 3.0, 15.53], [3.27, 5.96, 15.78], [2.11, 1.33, 15.78], [-1.4, 5.03, 15.52], [6.88, 1.62, 16.36], [3.02, 4.48, 16.35], [-5.0, 6.85, 16.12], [-1.48, 3.84, 16.57], [-1.32, 6.44, 16.31], [1.93, 2.18, 17.14], [3.51, 6.97, 17.0], [6.33, 4.16, 16.57], [-0.6, 7.53, 17.28], [2.47, 3.62, 17.62], [3.98, 8.43, 17.46], [7.21, 5.17, 17.49], [-1.73, 8.15, 18.27], [1.24, 4.38, 18.32], [2.74, 9.24, 18.07], [6.17, 5.96, 18.41], [0.62, 6.9, 18.13], [3.68, 3.33, 18.64], [-4.38, 5.98, 18.58], [-1.21, 2.08, 18.39], [1.24, 5.79, 19.13], [4.45, 2.11, 19.38], [-3.59, 4.83, 19.42], [9.16, 3.31, 19.14], [5.67, 2.8, 20.15], [2.78, 5.98, 19.6], [0.96, 1.56, 19.84], [-2.21, 5.48, 19.94], [0.33, 5.75, 20.45], [3.47, 1.36, 20.43], [5.1, 6.6, 20.65], [8.25, 2.67, 20.28], [-4.81, 5.96, 2.13], [0.64, 1.23, 2.19], [-0.72, 3.58, 2.2], [-2.1, 5.93, 2.21], [3.34, 1.25, 2.14], [2.01, 3.6, 2.18], [0.63, 5.97, 2.12], [-0.73, 8.3, 2.23], [4.7, 3.6, 2.12], [3.34, 5.95, 2.15], [2.0, 8.32, 2.12], [7.43, 3.6, 2.12], [6.05, 5.94, 2.17], [-3.44, 5.16, 4.39], [-4.81, 7.5, 4.37], [0.64, 2.8, 4.39], [-0.72, 5.15, 4.38], [-2.08, 7.51, 4.41], [3.36, 2.8, 4.37], [2.0, 5.16, 4.39], [0.64, 7.51, 4.38], [6.08, 2.8, 4.39], [4.71, 5.14, 4.38], [3.36, 7.5, 4.4], [8.8, 2.8, 4.36], [-2.09, 2.8, 4.36], [-2.07, 4.36, 6.62], [-3.43, 6.72, 6.61], [2.0, 2.01, 6.61], [0.65, 4.37, 6.6], [-0.7, 6.73, 6.6], [4.72, 2.01, 6.62], [3.37, 4.37, 6.61], [2.01, 6.72, 6.61], [7.44, 2.02, 6.62], [6.08, 4.37, 6.6], [4.72, 6.72, 6.6], [-6.16, 6.72, 6.59], [-0.72, 2.01, 6.62], [-0.74, 3.57, 8.83], [-2.07, 5.94, 8.83], [3.37, 1.22, 8.83], [2.01, 3.56, 8.86], [0.67, 5.91, 8.8], [-0.7, 8.26, 8.84], [4.73, 3.56, 8.82], [3.38, 5.9, 8.86], [2.01, 8.25, 8.86], [7.46, 3.57, 8.82], [6.12, 5.93, 8.82], [-4.8, 5.94, 8.75], [0.64, 1.23, 8.79], [0.61, 2.82, 10.97], [-0.71, 5.18, 10.94], [-2.08, 7.53, 11.02], [3.39, 2.78, 10.99], [2.06, 5.1, 10.99], [0.66, 7.43, 11.02], [6.13, 2.76, 10.95], [4.81, 5.12, 10.98], [3.42, 7.5, 10.98], [8.84, 2.76, 10.98], [-2.07, 2.87, 11.23], [-3.46, 5.23, 10.95], [1.99, 0.47, 10.92], [1.25, 8.46, 13.51]]}, "run_times": ["search for forms and paths on the learned potential PET-MAD, 26 runs (107 to 147 atoms): 2 to 4,401 s each on 8 vCPUs (AMD EPYC, Intel Xeon).", "search for forms and paths on the learned potential PET-MAD, 2 runs (145 to 147 atoms): 4,393 to 7,032 s each on 16 vCPUs (AMD EPYC, Intel Xeon).", "force constants on the learned potential PET-MAD, from which DFT's optimiser starts, 19 runs (145 to 147 atoms): 48 to 262 s each on 8 vCPUs (AMD EPYC, Intel Xeon).", "r²SCAN relaxations of forms, paths and saddles in the DFT code, 30 runs (145 to 147 atoms): 12 to 437 s each on one H100.", "r²SCAN single point, with a search for lower electronic states, in the DFT code, 21 runs (107 to 147 atoms): 41 to 73 s each on one H100.", "PBEsol stresses of the perfect crystal, for its lattice, in the DFT code (1 atoms): 5 s on 16 vCPUs (AMD EPYC).", "PBEsol single point, with a search for lower electronic states, in the DFT code, 9 runs (107 to 147 atoms): 23 to 44 s each on one H100.", "RPBE stresses of the perfect crystal, for its lattice, in the DFT code (1 atoms): 5 s on 16 vCPUs (AMD EPYC).", "RPBE single point, with a search for lower electronic states, in the DFT code, 9 runs (107 to 147 atoms): 25 to 34 s each on one H100.", "r²SCAN single point, with a search for lower electronic states, in the DFT code, 2 runs (108 to 146 atoms): 48 to 49 s each on one H200.", "PBEsol single point, with a search for lower electronic states, in the DFT code, 2 runs (108 to 146 atoms): 22 s each on one H200.", "RPBE single point, with a search for lower electronic states, in the DFT code, 2 runs (108 to 146 atoms): 22 to 29 s each on one H200.", "r²SCAN relaxations of forms, paths and saddles in the DFT code, 5 runs (107 to 108 atoms): 437 to 1,102 s each on 8 vCPUs (AMD EPYC, AMD EPYC 9755, Intel Xeon)."]}